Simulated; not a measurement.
{"formula": "Ba2AgP3", "space_group": "Fmmm", "property": "Bader charges", "method": {"name": "r²SCAN+rVV10, with Bader's analysis of the density", "program": "our DFT code", "known_error": "In our tests on over 100 crystals, our DFT code's and VASP's mean charges of an element differed by 0.01 e in the median, and by about 0.3 e at most, in perchlorates, where our DFT code's match a calculation with all the electrons."}, "notes": ["Sites are numbered by element in the order of the structure's list, and are given only where an element's atoms differ by 0.05 e or more.", "A Bader charge is not an oxidation state: in a salt it's usually smaller, and in an alloy it also counts how the atoms share the space.", "Our own script averages the atoms' charges, and gives any maximum of the density on a bond between two like atoms of a non-metal or metalloid to those atoms.", "Electrons between the atoms, as in an electride, count as an atom's unless the density has a maximum there."], "caution": "The crystal's structure or ground state is in some doubt; see the notes after the results.", "structure": {"cell": {"a": 8.765, "b": 9.543, "c": 15.084}, "sites": [["Ba", "8f", 0.25, 0.25, 0.25], ["Ba", "8g", 0.2142, 0, 0], ["Ag", "8i", 0, 0, 0.3379], ["P", "8i", 0, 0, 0.1785], ["P", "16m", 0, 0.2118, 0.4296]], "relaxed_in": "r²SCAN+rVV10", "starting_structure": "a guess, made by putting other elements into a known structure and scaling its cell"}, "values": {"mean_charges_e": {"Ba": 1.35, "Ag": -0.17, "P": -0.84}, "charges_of_unlike_sites_e": {"P1": -1.1, "P2": -0.71}, "mean_basin_volumes_Å3": {"Ba": 26.6, "Ag": 22.6, "P": 27.3}}, "ground_state": {"method": "r²SCAN+rVV10", "program": "our DFT code", "energy_above_hull_meV_per_atom": 149, "magnetic_order": "ferromagnetic", "kind_of_order_is_decided_in_this_method": false}, "notes_on_the_results": {"notes": ["The remaining notes are on the crystal's structure and ground state.", "The magnetic order is undecided, since a rougher run with opposed spins, which are slight within the atomic spheres, ended near or below parallel spins and wasn't followed up. DFT often gives a metal weak moments that the real one lacks, so this one's may not be real."]}, "run_times": {"this_property": ["Our DFT code, r²SCAN+rVV10 single point with Bader charges (12 atoms, 288 k-points, spin-polarised): 42 s on 16 vCPUs (AMD EPYC)."]}}